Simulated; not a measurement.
{"formula": "BaAgAl2Sn", "space_group": "I4mm", "property": "orbital make-up of the electronic states", "method": {"name": "r²SCAN, with Löwdin's projections of the states", "program": "our DFT code", "known_error": "In our tests on 61 crystals, our DFT code and VASP agreed within 0.05 eV on a centre and 1 point on a share nine times in ten, but another choice of orbitals often changes a share by 10 to 60% of itself, and typically moves a centre by 0.1 eV, or by 0.3 for an early metal's d and 0.7 for a metal's p."}, "notes": ["Our DFT code projects the states on free atoms' orbitals, made orthogonal by Löwdin's method, and our own script averages over energy, so counts and shares are approximate.", "A shell's centre is the mean energy of the middle 80% of its filled states, over all its element's atoms, and its marks are the means around their 10% and 90% points. Its count includes its share of the bonds, so a formally empty shell has one too.", "Energies are from the Fermi level, and states are counted down to −12 eV, or −17 for Ba 5p, Al 3p, Sn 5s and Sn 5p. A shell may have gaps between its marks, so its centre is a mean and needn't be a level. Weight in a distant band can pull a mark far out, and the centre too.", "Densities of states are of both spins, and are converged to about 5%, except beside narrow peaks and in dips. Those at the Fermi level are averaged over about 0.1 eV, so beside a steep edge they take in its tail.", "The rest of the states lies in shells that aren't named, such as most elements' outer s, or in no orbital, as between the atoms. Most metals' empty p shells aren't projected on, so their neighbours' counts and shares take in part of that weight.", "The empty d shell of Ba is projected on for the shares, and not for the counts.", "The d shell of Ba is wide enough to take in part of the neighbours' states, so its weight at the Fermi level can be too high.", "These states are calculated without spin–orbit coupling, which would split Ba 5p and Sn 5p."], "values": {"filled_shells": {"Ba 5p": {"electrons_per_atom": 6.0, "centre_eV": -13.72, "lower_mark_eV": -13.9, "upper_mark_eV": -12.9}, "Ag 4d": {"electrons_per_atom": 9.8, "centre_eV": -5.54, "lower_mark_eV": -6.1, "upper_mark_eV": -4.7}, "Al 3p": {"electrons_per_atom": 2.3, "centre_eV": -3.06, "lower_mark_eV": -7.7, "upper_mark_eV": -0.6}, "Sn 5s": {"electrons_per_atom": 1.4, "centre_eV": -7.46, "lower_mark_eV": -9.2, "upper_mark_eV": -3.4}, "Sn 5p": {"electrons_per_atom": 3.2, "centre_eV": -2.64, "lower_mark_eV": -6.3, "upper_mark_eV": -0.7}}, "states_at_the_fermi_level_per_eV_per_atom": 0.29, "mean_states_per_eV_per_atom_in_ranges_from_the_fermi_level": {"−1.5 to 0 eV": 0.42, "−0.3 to 0 eV": 0.35, "0 to 0.3 eV": 0.24, "0 to 1.5 eV": 0.35}, "shares_at_the_fermi_level_percent": {"Al 3p": 38, "Ba 5d": 25, "Sn 5p": 15, "Ag 4d": 4, "Sn 5s": 1, "the rest": 18}, "states_at_the_fermi_level_per_eV_per_atom_of_its_element": {"Ba 5d": 0.37, "Ag 4d": 0.052, "Al 3p": 0.28, "Sn 5s": 0.01, "Sn 5p": 0.22}}, "structure": {"cell": {"a": 4.556, "c": 12.045}, "sites": [["Ba", "2a", 0, 0, 0], ["Ag", "2a", 0, 0, 0.3696], ["Al", "4b", 0, 0.5, 0.2585], ["Sn", "2a", 0, 0, 0.6132]], "relaxed_in": "r²SCAN", "starting_structure": "a guess, made by putting other elements into another crystal's structure, and relaxing or resizing it with learned potentials"}, "ground_state": {"method": "r²SCAN", "program": "our DFT code", "energy_above_hull_meV_per_atom": 6, "magnetic_order": "none"}, "notes_on_the_results": {"notes": ["Within 1.5 eV of the Fermi level the density of states, per eV and atom and averaged over about 0.1 eV, is highest (0.64) at −1.45 eV. Within 1.5 eV of the Fermi level it is lowest (0.22) at +0.15 eV."]}, "run_times": {"this_property": ["Our DFT code, r²SCAN single point with density of states, 2 runs (5 atoms, 8×8×8 k-mesh, 16×16×16 k-mesh for the density of states): 16 to 19 s each on 16 vCPUs (AMD EPYC).", "Of these, the runs added for the analysis of the shells (methods run: r²SCAN) used 5.1 vCPU-minutes.", "Of these, the runs added for the analysis of the Fermi level (methods run: r²SCAN) used 4.3 vCPU-minutes.", "A calculation may also rest on runs that weren't added for it."]}}